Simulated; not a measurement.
{"series": "Pairs of Ca on a site of Al with a defect on a site of Al in α-Al2O3, at the charge 0", "what_changes": "the partner", "about": "These values are gathered from the members' own records, and the series may have further members that aren't given here. A pair of members is compared in the methods that have both. The methods disagree on it if two put it in opposite orders, each by more than any stated margin, and it's otherwise too close to tell if one is within that margin. Signs are counted likewise. A percentage is null where the mean size is within the margin. Agreement between methods doesn't show that they're right.", "quantities": [{"quantity": "the relaxation volume, in Å³", "methods_and_checks": ["Plane-wave PAW DFT, from supercells' stresses, with each method on its own lattice. Against measurements, and as a share of their mean size, HSE06 missed the volumes of 12 dopants in Si, Ge, GaAs and diamond by 20% on average, the pressure shifts of 16 levels in Si, Ge, GaAs and InP by 19%, and the traceless dipoles of 6 defects in Si and diamond by 26%, with every clear sign right. Most of those levels' shifts are largely the band's own. No other host was checked, and so no oxide or nitride."], "members": [{"member": "C on a site of Al", "HSE06": 13.4, "DD-r²SCAN": 12.9, "r²SCAN": 13.2}, {"member": "Ca on a site of Al", "HSE06": 25.3, "DD-r²SCAN": 24.5, "r²SCAN": 25.0}, {"member": "Ge on a site of Al", "HSE06": 13.0, "DD-r²SCAN": 12.6, "r²SCAN": 13.0}, {"member": "Hf on a site of Al", "HSE06": 22.2, "DD-r²SCAN": 22.1, "r²SCAN": 22.1}, {"member": "La on a site of Al", "HSE06": 28.4, "DD-r²SCAN": 28.4, "r²SCAN": 28.5}, {"member": "Mg on a site of Al", "HSE06": 18.2, "DD-r²SCAN": 17.6, "r²SCAN": 18.0}, {"member": "Si on a site of Al", "HSE06": 8.6, "DD-r²SCAN": 8.5, "r²SCAN": 8.6}, {"member": "Y on a site of Al", "HSE06": 24.2, "DD-r²SCAN": 24.3, "r²SCAN": 24.1}, {"member": "Zn on a site of Al", "HSE06": 18.6, "DD-r²SCAN": 17.9, "r²SCAN": 18.2}, {"member": "Zr on a site of Al", "HSE06": 22.6, "DD-r²SCAN": 22.6, "r²SCAN": 22.8}], "agreement": {"margin": 0.7, "all methods": {"on_each_member's_sign": {"agree": 10, "disagree": 0}, "on_each_pair's_order": {"agree": 41, "disagree": 0, "too_close_to_tell": 4}}, "DD-r²SCAN against HSE06": {"on_each_member's_sign": {"agree": 10, "disagree": 0}, "on_each_pair's_order": {"agree": 41, "disagree": 0, "too_close_to_tell": 4}, "mean_difference": -0.31, "mean_absolute_difference_as_percent_of_the_mean_size": 1.7, "mean_absolute_difference_in_changes_between_members_as_percent_of_their_mean_size": 5.2}, "r²SCAN against HSE06": {"on_each_member's_sign": {"agree": 10, "disagree": 0}, "on_each_pair's_order": {"agree": 42, "disagree": 0, "too_close_to_tell": 3}, "mean_difference": -0.1, "mean_absolute_difference_as_percent_of_the_mean_size": 0.8, "mean_absolute_difference_in_changes_between_members_as_percent_of_their_mean_size": 2.9}}}]}